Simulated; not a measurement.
{"formula": "La3NiSiS7", "space_group": "P1", "property": "Bader charges", "method": {"name": "r²SCAN, with Bader's analysis of the density", "program": "our DFT code", "known_error": "In our tests on over 100 crystals, our DFT code's and VASP's mean charges of an element differed by 0.01 e in the median, and by about 0.3 e at most, in perchlorates, where our DFT code's match a calculation with all the electrons."}, "notes": ["Sites are numbered by element in the order of the structure's list, and are given only where an element's atoms differ by 0.05 e or more.", "A Bader charge is not an oxidation state: in a salt it's usually smaller, and in an alloy it also counts how the atoms share the space.", "Our own script averages the atoms' charges, and gives any maximum of the density on a bond between two like atoms of a non-metal or metalloid to those atoms.", "The remaining notes are on the crystal's structure and ground state.", "r²SCAN can choose the wrong magnetic order, or give one to a crystal that really has none."], "caution": "The crystal's structure or ground state is in some doubt; see the notes after the results.", "structure": {"cell": {"a": 5.832, "b": 10.36, "c": 10.36, "alpha": 60.12, "beta": 89.91, "gamma": 89.92}, "sites": [["La", "1a", 0, 0, 0], ["La", "1a", 0.0001, 0.485, 0.1128], ["La", "1a", 0.0032, 0.8904, 0.594], ["La", "1a", 0.5048, 0.2474, 0.4679], ["La", "1a", 0.5047, 0.3573, 0.8814], ["La", "1a", 0.5053, 0.7705, 0.3597], ["Ni", "1a", 0.0641, 0.1262, 0.2314], ["Ni", "1a", 0.4939, 0.125, 0.2377], ["Si", "1a", 0.4143, 0.7918, 0.9031], ["Si", "1a", 0.9209, 0.4582, 0.5702], ["S", "1a", 0.0179, 0.2064, 0.3947], ["S", "1a", 0.0189, 0.2886, 0.9895], ["S", "1a", 0.0199, 0.8812, 0.3219], ["S", "1a", 0.2768, 0.651, 0.8269], ["S", "1a", 0.2766, 0.7161, 0.1203], ["S", "1a", 0.2777, 0.009, 0.7623], ["S", "1a", 0.2806, 0.4581, 0.5694], ["S", "1a", 0.5136, 0.0416, 0.0755], ["S", "1a", 0.5144, 0.3709, 0.1523], ["S", "1a", 0.5154, 0.9626, 0.4824], ["S", "1a", 0.7749, 0.7916, 0.903], ["S", "1a", 0.7806, 0.5987, 0.6466], ["S", "1a", 0.7824, 0.2409, 0.71], ["S", "1a", 0.7825, 0.5345, 0.353]], "relaxed_in": "r²SCAN", "starting_structure": "a guess, made by putting other elements into another crystal's structure, and relaxing or resizing it with learned potentials"}, "values": {"mean_charges_e": {"La": 1.93, "Ni": 0.44, "Si": 2.71, "S": -1.28}, "charges_of_unlike_sites_e": {"Ni1": 0.5, "Ni2": 0.37, "S1": -1.15, "S2": -1.17, "S3": -1.16, "S4": -1.35, "S5": -1.35, "S6": -1.35, "S7": -1.39, "S8": -1.18, "S9": -1.18, "S10": -1.18, "S11": -1.39, "S12": -1.35, "S13": -1.35, "S14": -1.35}, "mean_basin_volumes_Å3": {"La": 20.9, "Ni": 12.9, "Si": 5.4, "S": 27.2}}, "ground_state": {"method": "r²SCAN", "program": "our DFT code", "energy_above_hull_meV_per_atom": 13, "magnetic_order": "antiferromagnetic"}, "notes_on_the_results": {"notes": ["The remaining notes are on the crystal's structure and ground state.", "The crystal's relaxation began in space group P6_3 with 24 atoms in the primitive cell, and didn't keep that symmetry.", "Without a U, the gap in r²SCAN of a compound with moments on an open d shell can be several times too narrow."]}, "run_times": {"this_property": ["Our DFT code, r²SCAN single point with Bader charges (48 atoms, 180 k-points, spin-polarised): 39 min on 32 vCPUs (AMD EPYC)."]}}